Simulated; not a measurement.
{"series": "The cleavage of hcp crystals on (0 0 0 1), with Zr on their sites, 1 in 4 cells", "what_changes": "the crystal", "about": "These values are gathered from the members' own records, and the series may have further members that aren't given here. A pair of members is compared in the methods that have both. The methods disagree on it if two put it in opposite orders, each by more than any stated margin, and it's otherwise too close to tell if one is within that margin. Signs are counted likewise. A percentage is null where the mean size is within the margin. Agreement between methods doesn't show that they're right.", "quantities": [{"quantity": "the change in the relaxed work of separation, in eV for each guest", "methods_and_checks": [{"for": ["Co"], "about": "The work of separation is the energy to part the crystal at a cut, per unit area, and so is the sum of the two new faces' energies. The rigid one moves the two sides apart with no atom relaxed, and the traction is its slope with the opening. The relaxed work's change for each guest is the guest's energy on the new face less that in the crystal, which is the segregation energy in Rice and Wang's theory of embrittlement. A negative one weakens the crystal. The number of guests is fixed, as in a fast fracture, and every cell is neutral. PBEsol relaxed a member in VASP 6.6.1 (a patched build), and any other functional is a single point on its structures, strained to its own lattice but for HSE06 and r²SCAN+rVV10. On the cases calculated so far, the main method missed its check against published measurements, most of them taken from abstracts or at second hand: against solutes' measured enthalpies of segregation to elements' surfaces, the sign was right in 63 of 69. The size was off by 85% (0.33 eV) at the median of 30, and typically 1.7 times the measured one, and the order was right in 87% of the pairs whose measurements differ by over 30%."}, {"for": ["Ru"], "about": "The work of separation is the energy to part the crystal at a cut, per unit area, and so is the sum of the two new faces' energies. The rigid one moves the two sides apart with no atom relaxed, and the traction is its slope with the opening. The relaxed work's change for each guest is the guest's energy on the new face less that in the crystal, which is the segregation energy in Rice and Wang's theory of embrittlement. A negative one weakens the crystal. The number of guests is fixed, as in a fast fracture, and every cell is neutral. r²SCAN relaxed a member in VASP 6.6.1 (a patched build), and any other functional is a single point on its structures, strained to its own lattice but for HSE06 and r²SCAN+rVV10. On the cases calculated so far, the main method missed its check against published measurements, most of them taken from abstracts or at second hand: against solutes' measured enthalpies of segregation to elements' surfaces, the sign was right in 63 of 69. The size was off by 85% (0.33 eV) at the median of 30, and typically 1.7 times the measured one, and the order was right in 87% of the pairs whose measurements differ by over 30%."}], "members": [{"member": "Co", "PBEsol": -1.2, "r2SCAN": -1.17, "RPBE": -0.94, "r2SCAN+rVV10": -1.22}, {"member": "Ru", "r2SCAN": -0.97, "PBEsol": -1.07, "RPBE": -0.84, "r2SCAN+rVV10": -1.03}], "agreement": {"margin": 0.03, "all methods": {"on_each_member's_sign": {"agree": 2, "disagree": 0}, "on_each_pair's_order": {"agree": 1, "disagree": 0}}, "r2SCAN against PBEsol": {"on_each_member's_sign": {"agree": 2, "disagree": 0}, "on_each_pair's_order": {"agree": 1, "disagree": 0}, "mean_difference": 0.065, "mean_absolute_difference_as_percent_of_the_mean_size": 5.7, "mean_absolute_difference_in_changes_between_members_as_percent_of_their_mean_size": 53.8}, "RPBE against PBEsol": {"on_each_member's_sign": {"agree": 2, "disagree": 0}, "on_each_pair's_order": {"agree": 1, "disagree": 0}, "mean_difference": 0.245, "mean_absolute_difference_as_percent_of_the_mean_size": 21.6, "mean_absolute_difference_in_changes_between_members_as_percent_of_their_mean_size": 23.1}, "r2SCAN+rVV10 against PBEsol": {"on_each_member's_sign": {"agree": 2, "disagree": 0}, "on_each_pair's_order": {"agree": 1, "disagree": 0}, "mean_difference": 0.01, "mean_absolute_difference_as_percent_of_the_mean_size": 2.6, "mean_absolute_difference_in_changes_between_members_as_percent_of_their_mean_size": 46.2}}}, {"quantity": "the change in the peak of the rigid traction, in per cent", "methods_and_checks": [{"for": ["Co"], "about": "The work of separation is the energy to part the crystal at a cut, per unit area, and so is the sum of the two new faces' energies. The rigid one moves the two sides apart with no atom relaxed, and the traction is its slope with the opening. The relaxed work's change for each guest is the guest's energy on the new face less that in the crystal, which is the segregation energy in Rice and Wang's theory of embrittlement. A negative one weakens the crystal. The number of guests is fixed, as in a fast fracture, and every cell is neutral. PBEsol relaxed a member in VASP 6.6.1 (a patched build), and any other functional is a single point on its structures, strained to its own lattice but for HSE06 and r²SCAN+rVV10. On the cases calculated so far, the main method missed its check against published measurements, most of them taken from abstracts or at second hand: against solutes' measured enthalpies of segregation to elements' surfaces, the sign was right in 63 of 69. The size was off by 85% (0.33 eV) at the median of 30, and typically 1.7 times the measured one, and the order was right in 87% of the pairs whose measurements differ by over 30%."}, {"for": ["Ru"], "about": "The work of separation is the energy to part the crystal at a cut, per unit area, and so is the sum of the two new faces' energies. The rigid one moves the two sides apart with no atom relaxed, and the traction is its slope with the opening. The relaxed work's change for each guest is the guest's energy on the new face less that in the crystal, which is the segregation energy in Rice and Wang's theory of embrittlement. A negative one weakens the crystal. The number of guests is fixed, as in a fast fracture, and every cell is neutral. r²SCAN relaxed a member in VASP 6.6.1 (a patched build), and any other functional is a single point on its structures, strained to its own lattice but for HSE06 and r²SCAN+rVV10. On the cases calculated so far, the main method missed its check against published measurements, most of them taken from abstracts or at second hand: against solutes' measured enthalpies of segregation to elements' surfaces, the sign was right in 63 of 69. The size was off by 85% (0.33 eV) at the median of 30, and typically 1.7 times the measured one, and the order was right in 87% of the pairs whose measurements differ by over 30%."}], "members": [{"member": "Co", "PBEsol": -10.9, "r2SCAN": -13.4, "RPBE": -10.3, "r2SCAN+rVV10": -13.0}, {"member": "Ru", "r2SCAN": -10.6, "PBEsol": -10.3, "RPBE": -10.5, "r2SCAN+rVV10": -10.3}], "agreement": {"margin": 1.0, "all methods": {"on_each_member's_sign": {"agree": 2, "disagree": 0}, "on_each_pair's_order": {"agree": 0, "disagree": 0, "too_close_to_tell": 1}}, "r2SCAN against PBEsol": {"on_each_member's_sign": {"agree": 2, "disagree": 0}, "on_each_pair's_order": {"agree": 0, "disagree": 0, "too_close_to_tell": 1}, "mean_difference": -1.4, "mean_absolute_difference_as_percent_of_the_mean_size": 13.2, "mean_absolute_difference_in_changes_between_members_as_percent_of_their_mean_size": null}, "RPBE against PBEsol": {"on_each_member's_sign": {"agree": 2, "disagree": 0}, "on_each_pair's_order": {"agree": 0, "disagree": 0, "too_close_to_tell": 1}, "mean_difference": 0.2, "mean_absolute_difference_as_percent_of_the_mean_size": 3.8, "mean_absolute_difference_in_changes_between_members_as_percent_of_their_mean_size": null}, "r2SCAN+rVV10 against PBEsol": {"on_each_member's_sign": {"agree": 2, "disagree": 0}, "on_each_pair's_order": {"agree": 0, "disagree": 0, "too_close_to_tell": 1}, "mean_difference": -1.05, "mean_absolute_difference_as_percent_of_the_mean_size": 9.9, "mean_absolute_difference_in_changes_between_members_as_percent_of_their_mean_size": null}}}]}